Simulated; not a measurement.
{"material": "P2₁/c Ba₃As₁₄(011) on P6₃mc CdSe(10-10)", "family": "junctions of semiconductors and insulators", "design": {"substrate": "CdSe", "film": "Ba3As14", "fit": 1}, "method": "One abrupt interface between two stoichiometric slabs in vacuum, at 0 K, with the film strained to the substrate. Indices are on the axes of each space group's standard setting. Each crystal was relaxed beforehand in r²SCAN+rVV10 in VASP. The learned potential PET-MAD ranked its faces and endings, and with D3 chose the arrangement, and but for magnetic metals and some other magnets set the film's thinning and inner displacements and each slab's far face, which DFT holds as they are. r²SCAN+rVV10 in our DFT code (PAW, 480 eV, dipole correction) relaxed up to 6 Å on each side of the interface, and the same atoms of each slab alone, for up to three pairs of endings. The values are those of the pair with the highest work of separation less the cost of its two cuts, which is the potential's less what the bare slabs gain in DFT. Band edges are those of the unstrained bulk crystals in HSE06, plus any spin–orbit shift from r²SCAN in VASP, lined up by the atoms' potentials in each slab's middle, and followed to the interface along any field there.", "check_against_measurements": {"summary": "The valence offsets were compared with published measurements on 103 pairs, whatever face was measured, and the conduction offsets on 40, many of them derived from measured gaps. They were 0.91 and 0.93 eV off (root mean square). Half of the valence offsets were within 0.38 eV, but 19 missed by over 1 eV, and the worst by 3.9 eV. Sorted afterwards, those with a face that is said to be made neutral by a partly filled plane, or with a warning of a field, did no better than predicting no change, and those with a gap of over 6 eV were about 1.2 eV off. The work and the dipole are unchecked. About a fifth of the library was added after this comparison: most of its magnets, ordered alloys and semimetals, every crystal of over 24 atoms, and those with Pr, Nd or a noble gas.", "properties": {"valence offset": {"bar": "missed, with a mean error in a change of 0.92 eV, against a bar of 0.35 and 1.76 for predicting no change", "least_change_taken_as_resolved": "0.95 eV"}, "conduction offset": {"bar": "missed, with a mean error in a change of 0.70 eV, against a bar of 0.35 and 1.42 for predicting no change", "least_change_taken_as_resolved": "0.95 eV"}}}, "warnings": ["Only those faces of Ba₃As₁₄ that have small cells were tried, so it may have one of lower energy.", "Nothing tests how far the two crystals would react in time, or whether this interface could be grown. Other faces, endings or oxygen contents can give very different values."], "caution": "Some of these results are doubtful; see the notes after them.", "substrate": {"formula": "CdSe", "space_group": "P6_3mc", "lattice_lengths_A": [4.328, 4.328, 7.049], "face": "(10-10)", "cells_in_the_ending": 1, "outer_planes_before_relaxing": "CdSe, CdSe at 1.2 Å", "on_the_relaxed_bare_face": "each element's outermost atom lies at a depth of 0.0 Å for Se and 0.8 Å for Cd", "hse06_gap_eV": 1.46, "r2scan_rvv10_gap_without_spin_orbit_coupling_eV": 1.08, "spin_orbit_coupling_included": true, "bare_ionisation_energy_eV": 6.23, "bare_electron_affinity_eV": 4.77}, "film": {"formula": "Ba3As14", "space_group": "P2_1/c", "lattice_lengths_A": [6.878, 13.681, 12.175], "face": "(011)", "cells_in_the_ending": 1, "outer_planes_before_relaxing": "As, BaAs at 1.3 Å, As at 1.7 Å, As at 2.1 Å (the cut goes through a plane of As₃, and leaves it partly filled, with As)", "on_the_relaxed_bare_face": "each element's outermost atom lies at a depth of 0.0 Å for As and 1.7 Å for Ba", "note": "The lattice lengths are the unstrained crystal's, and the bare levels the strained film's.", "hse06_gap_eV": 1.76, "r2scan_rvv10_gap_without_spin_orbit_coupling_eV": 1.4, "spin_orbit_coupling_included": true, "bare_ionisation_energy_eV": 5.02, "bare_electron_affinity_eV": 3.26}, "fit": "1 cell of Ba₃As₁₄(011) on 4 of CdSe(10-10), with [100] along [0001], in 122.0 Å² and 198 atoms; the film is strained by +2.5% and +1.9% in the plane and −0.9% along its normal", "values": {"valence_offset_eV": 0.9, "conduction_offset_eV": 1.2, "work_of_separation_J_per_m2": 0.32, "shortest_distance_across_A": 2.59, "interface_dipole_eV": -0.31, "alignment": "staggered (type II), with the lower conduction edge in CdSe and the higher valence edge in Ba₃As₁₄"}, "standard_errors": {}, "definitions": {"valence_offset_eV": "The film's valence edge less the substrate's.", "conduction_offset_eV": "The film's conduction edge less the substrate's.", "work_of_separation_J_per_m2": "The energy to part the interface into two relaxed slabs, with the film still strained.", "shortest_distance_across_A": "The shortest distance between an atom of the substrate and one of the film.", "interface_dipole_eV": "How far joining raises the film's levels against the substrate's, from where a common vacuum level puts them."}, "search": ["the learned potential PET-MAD, with D3's dispersion, relaxed 32 placings, and has a work of separation of 0.34 J/m² for this one", "CdSe ends, before relaxing and in one cell of its face, in CdSe, CdSe at 1.2 Å", "Ba₃As₁₄ ends, before relaxing and in one cell of its face, in As, BaAs at 1.3 Å, As at 1.7 Å, As at 2.1 Å (the cut goes through a plane of As₃, and leaves it partly filled, with As)"], "other_endings": [], "bonding": "shortest distance across 2.59 Å (As–Cd, the film's atom first); contacts within 1.17 times their covalent radii and 0.7 Å of both atoms' shortest: As–Cd 0.8 per nm² at 2.59 Å, Ba–Se 1.6 per nm² at 3.40–3.66 Å", "structure": {"cell_A": [[0.0, 7.049, 0.0], [-17.314, 0.0, 0.0], [0.0, 0.0, 61.44]], "symbols": "Cd Se Cd Se Cd Se Cd Se Cd Se Cd Se Cd Se Cd Se Cd Se Cd Se Cd Se Cd Se Cd Se Cd Se Cd Se Cd Se Cd Se Cd Se Cd Se Cd Se Cd Se Cd Se Cd Se Cd Se Cd Se Cd Se Cd Se Cd Se Cd Se Cd Se Cd Se Cd Se Cd Se Cd Se Cd Se Cd Se Cd Se Cd Se Cd Se Cd Se Cd Se Cd Se Cd Se Cd Se Cd Se Cd Se Cd Se Cd Se As As Ba As As As As As As Ba As As As As As As Ba Ba As As As As As As Ba As As As As As As As Ba As As Ba As As As As As As As Ba As As As As As As Ba Ba As As As As As As Ba As As As As As As As Ba As As Ba As As As As As As As Ba As As As As As As Ba Ba As As As As As As Ba As As As As As As Ba As As", "substrate_atoms": 96, "positions_from_the_learned_potential_A": [[-10.82, 6.54, 7.66], [-10.82, 4.15, 6.83], [-12.99, 3.52, 8.18], [-12.98, 0.8, 8.29], [-8.66, 7.0, 10.81], [-8.66, 4.35, 10.73], [-10.82, 3.52, 12.01], [-10.82, 0.87, 12.01], [-10.82, 7.05, 14.51], [-10.82, 4.39, 14.51], [-12.99, 3.52, 15.76], [-12.99, 0.87, 15.76], [-8.66, 7.05, 18.25], [-8.66, 4.39, 18.25], [-10.82, 3.52, 19.5], [-10.82, 0.87, 19.5], [-10.82, 7.05, 22.0], [-10.82, 4.39, 22.0], [-12.98, 3.49, 23.19], [-12.99, 0.83, 23.33], [-8.68, 0.02, 25.93], [-8.69, 4.35, 25.75], [-10.83, 3.04, 26.42], [-10.83, 0.68, 27.35], [-6.49, 6.54, 7.66], [-6.49, 4.15, 6.83], [-8.66, 3.52, 8.18], [-8.66, 0.8, 8.29], [-4.33, 7.0, 10.81], [-4.33, 4.35, 10.73], [-6.49, 3.52, 12.01], [-6.49, 0.87, 12.01], [-6.49, 7.05, 14.51], [-6.49, 4.39, 14.51], [-8.66, 3.52, 15.76], [-8.66, 0.87, 15.76], [-4.33, 7.05, 18.25], [-4.33, 4.39, 18.25], [-6.49, 3.52, 19.5], [-6.49, 0.87, 19.5], [-6.49, 7.05, 22.0], [-6.49, 4.39, 22.0], [-8.65, 3.48, 23.21], [-8.66, 0.82, 23.35], [-4.39, 0.03, 25.94], [-4.51, 4.4, 25.58], [-6.53, 3.06, 26.48], [-6.54, 0.69, 27.38], [-2.16, 6.54, 7.66], [-2.16, 4.15, 6.83], [-4.33, 3.52, 8.18], [-4.33, 0.8, 8.29], [-17.31, 7.0, 10.81], [-0.0, 4.35, 10.73], [-2.16, 3.52, 12.01], [-2.16, 0.87, 12.01], [-2.16, 7.05, 14.51], [-2.16, 4.39, 14.51], [-4.33, 3.52, 15.76], [-4.33, 0.87, 15.76], [-0.0, 7.05, 18.25], [-0.0, 4.39, 18.25], [-2.16, 3.52, 19.5], [-2.16, 0.87, 19.5], [-2.16, 7.05, 22.0], [-2.16, 4.39, 22.0], [-4.33, 3.42, 23.13], [-4.34, 0.8, 23.34], [-17.25, 7.01, 25.64], [-0.01, 4.34, 25.62], [-2.36, 3.33, 26.61], [-2.06, 0.79, 26.97], [-15.15, 6.54, 7.66], [-15.15, 4.15, 6.83], [-17.31, 3.52, 8.18], [-17.31, 0.8, 8.29], [-12.98, 7.0, 10.81], [-12.99, 4.35, 10.73], [-15.15, 3.52, 12.01], [-15.15, 0.87, 12.01], [-15.15, 7.05, 14.51], [-15.15, 4.39, 14.51], [-17.31, 3.52, 15.76], [-17.31, 0.87, 15.76], [-12.99, 7.05, 18.25], [-12.99, 4.39, 18.25], [-15.15, 3.52, 19.5], [-15.15, 0.87, 19.5], [-15.15, 7.05, 22.0], [-15.15, 4.39, 22.0], [-0.0, 3.49, 23.15], [-17.3, 0.86, 23.19], [-12.89, 7.04, 25.88], [-12.99, 4.34, 25.75], [-15.19, 3.09, 26.34], [-15.17, 0.67, 27.14], [-9.13, 6.7, 54.61], [-7.71, 5.11, 53.62], [-11.1, 4.54, 52.93], [-9.17, 1.29, 52.84], [-6.8, 1.57, 52.32], [-14.67, 2.96, 52.11], [-6.21, 6.33, 52.08], [-14.17, 5.22, 51.54], [-12.82, 1.61, 51.18], [-4.37, 3.53, 50.87], [-9.89, 6.91, 50.97], [-8.22, 5.21, 51.12], [-1.86, 0.95, 50.75], [-11.44, 3.16, 49.98], [-15.05, 1.8, 49.97], [-13.08, 4.84, 49.37], [-16.75, 5.9, 49.45], [-8.21, 2.24, 49.35], [-3.34, 6.63, 49.39], [-1.27, 2.58, 49.1], [-4.9, 1.28, 48.62], [-14.68, 3.38, 48.22], [-8.06, 6.11, 47.78], [-6.28, 4.51, 47.73], [-12.28, 0.88, 47.7], [-3.34, 2.86, 47.67], [-2.16, 6.27, 47.28], [-10.1, 4.97, 46.93], [-1.44, 1.48, 46.85], [-15.14, 6.61, 46.6], [-9.47, 2.72, 46.36], [-7.08, 3.11, 45.89], [-5.09, 7.03, 45.65], [-13.71, 5.06, 45.45], [-8.74, 6.39, 45.37], [-0.04, 4.43, 45.17], [-15.35, 1.3, 44.92], [-12.96, 1.68, 44.47], [-7.31, 4.85, 44.21], [-3.68, 2.91, 43.97], [-12.35, 6.47, 43.89], [-2.97, 5.18, 43.54], [-1.78, 1.55, 43.14], [-10.16, 3.5, 43.12], [-16.16, 6.95, 43.08], [-14.38, 5.34, 43.03], [-7.81, 1.0, 42.68], [-0.28, 3.13, 42.1], [-3.9, 1.79, 41.77], [-1.85, 4.83, 41.39], [-5.61, 5.75, 41.39], [-14.26, 2.21, 41.4], [-9.35, 6.65, 41.4], [-7.31, 2.63, 41.0], [-10.93, 1.3, 40.67], [-3.39, 3.43, 40.09], [-14.14, 6.13, 39.75], [-12.36, 4.53, 39.7], [-1.05, 0.9, 39.66], [-9.43, 2.88, 39.64], [-8.24, 6.29, 39.25], [-16.18, 5.0, 38.9], [-7.52, 1.5, 38.81], [-3.91, 6.63, 38.57], [-15.55, 2.74, 38.32], [-13.16, 3.13, 37.86], [-11.17, 0.0, 37.61], [-2.48, 5.08, 37.42], [-14.82, 6.41, 37.34], [-6.12, 4.45, 37.13], [-4.12, 1.32, 36.88], [-1.73, 1.7, 36.43], [-13.39, 4.87, 36.18], [-9.76, 2.94, 35.93], [-1.11, 6.49, 35.86], [-9.05, 5.2, 35.51], [-7.86, 1.57, 35.1], [-16.24, 3.53, 35.08], [-4.93, 6.97, 35.05], [-3.15, 5.36, 35.0], [-13.78, 1.06, 34.6], [-6.32, 3.13, 34.12], [-9.93, 1.83, 33.67], [-7.88, 4.85, 33.39], [-11.72, 5.62, 33.31], [-3.0, 2.19, 33.48], [-15.35, 6.66, 33.41], [-13.38, 2.64, 32.85], [-16.98, 1.28, 32.79], [-9.34, 3.46, 32.02], [-2.94, 6.15, 31.93], [-1.15, 4.57, 32.08], [-6.84, 0.94, 31.69], [-15.58, 2.85, 31.63], [-14.26, 6.29, 31.24], [-4.91, 4.96, 31.0], [-13.7, 1.5, 30.69], [-4.25, 2.73, 30.45], [-1.83, 3.1, 30.26], [-17.21, 0.14, 29.74], [-3.53, 6.34, 29.5], [-1.83, 4.86, 28.65]], "relaxed_positions_A": [[-10.82, 6.54, 7.66], [-10.82, 4.15, 6.83], [-12.99, 3.52, 8.18], [-12.98, 0.8, 8.29], [-8.66, 7.0, 10.81], [-8.66, 4.35, 10.73], [-10.82, 3.52, 12.01], [-10.82, 0.87, 12.01], [-10.82, 7.05, 14.51], [-10.82, 4.39, 14.51], [-12.99, 3.52, 15.76], [-12.99, 0.87, 15.76], [-8.66, 7.05, 18.25], [-8.66, 4.39, 18.25], [-10.82, 3.52, 19.5], [-10.82, 0.87, 19.5], [-10.82, 7.05, 22.0], [-10.82, 4.39, 22.0], [-12.99, 3.49, 23.21], [-12.98, 0.83, 23.32], [-8.66, 0.01, 25.89], [-8.7, 4.34, 25.77], [-10.84, 3.02, 26.44], [-10.82, 0.63, 27.29], [-6.49, 6.54, 7.66], [-6.49, 4.15, 6.83], [-8.66, 3.52, 8.18], [-8.66, 0.8, 8.29], [-4.33, 7.0, 10.81], [-4.33, 4.35, 10.73], [-6.49, 3.52, 12.01], [-6.49, 0.87, 12.01], [-6.49, 7.05, 14.51], [-6.49, 4.39, 14.51], [-8.66, 3.52, 15.76], [-8.66, 0.87, 15.76], [-4.33, 7.05, 18.25], [-4.33, 4.39, 18.25], [-6.49, 3.52, 19.5], [-6.49, 0.87, 19.5], [-6.49, 7.05, 22.0], [-6.49, 4.39, 22.0], [-8.65, 3.49, 23.22], [-8.66, 0.83, 23.32], [-4.37, 0.03, 25.92], [-4.52, 4.41, 25.57], [-6.52, 3.05, 26.49], [-6.53, 0.66, 27.33], [-2.16, 6.54, 7.66], [-2.16, 4.15, 6.83], [-4.33, 3.52, 8.18], [-4.33, 0.8, 8.29], [-17.31, 7.0, 10.81], [-0.0, 4.35, 10.73], [-2.16, 3.52, 12.01], [-2.16, 0.87, 12.01], [-2.16, 7.05, 14.51], [-2.16, 4.39, 14.51], [-4.33, 3.52, 15.76], [-4.33, 0.87, 15.76], [0.0, 7.05, 18.25], [0.0, 4.39, 18.25], [-2.16, 3.52, 19.5], [-2.16, 0.87, 19.5], [-2.16, 7.05, 22.0], [-2.16, 4.39, 22.0], [-4.33, 3.42, 23.14], [-4.34, 0.8, 23.31], [-17.25, 7.0, 25.65], [0.0, 4.33, 25.62], [-2.38, 3.35, 26.64], [-2.06, 0.81, 26.94], [-15.15, 6.54, 7.66], [-15.15, 4.15, 6.83], [-17.31, 3.52, 8.18], [-17.31, 0.8, 8.29], [-12.98, 7.0, 10.81], [-12.99, 4.35, 10.73], [-15.15, 3.52, 12.01], [-15.15, 0.87, 12.01], [-15.15, 7.05, 14.51], [-15.15, 4.39, 14.51], [-17.31, 3.52, 15.76], [-17.31, 0.87, 15.76], [-12.99, 7.05, 18.25], [-12.99, 4.39, 18.25], [-15.15, 3.52, 19.5], [-15.15, 0.87, 19.5], [-15.15, 7.05, 22.0], [-15.15, 4.39, 22.0], [-0.0, 3.48, 23.16], [-17.3, 0.86, 23.19], [-12.92, 7.03, 25.87], [-12.99, 4.32, 25.76], [-15.2, 3.08, 26.35], [-15.17, 0.65, 27.15], [-9.11, 6.77, 54.69], [-7.69, 5.18, 53.7], [-11.09, 4.61, 53.0], [-9.16, 1.36, 52.91], [-6.78, 1.64, 52.39], [-14.66, 3.03, 52.19], [-6.2, 6.4, 52.15], [-14.16, 5.29, 51.62], [-12.81, 1.68, 51.26], [-4.36, 3.6, 50.95], [-9.88, 6.98, 51.04], [-8.21, 5.28, 51.19], [-1.85, 1.02, 50.82], [-11.43, 3.23, 50.06], [-15.03, 1.87, 50.05], [-13.07, 4.91, 49.45], [-16.74, 5.97, 49.52], [-8.19, 2.31, 49.43], [-3.32, 6.7, 49.46], [-1.25, 2.65, 49.17], [-4.89, 1.35, 48.69], [-14.66, 3.45, 48.3], [-8.05, 6.17, 47.86], [-6.27, 4.58, 47.81], [-12.27, 0.95, 47.77], [-3.33, 2.93, 47.74], [-2.15, 6.33, 47.36], [-10.08, 5.04, 47.01], [-1.42, 1.54, 46.92], [-15.12, 6.68, 46.68], [-9.45, 2.79, 46.43], [-7.07, 3.18, 45.97], [-5.07, 7.1, 45.72], [-13.69, 5.13, 45.52], [-8.73, 6.46, 45.44], [-0.03, 4.5, 45.24], [-15.34, 1.37, 44.99], [-12.95, 1.75, 44.54], [-7.29, 4.92, 44.28], [-3.67, 2.98, 44.04], [-12.33, 6.54, 43.96], [-2.95, 5.25, 43.61], [-1.77, 1.61, 43.21], [-10.14, 3.57, 43.19], [-16.15, 7.02, 43.15], [-14.37, 5.41, 43.11], [-7.8, 1.07, 42.76], [-0.26, 3.2, 42.18], [-3.88, 1.86, 41.85], [-1.84, 4.9, 41.46], [-5.59, 5.82, 41.47], [-14.25, 2.28, 41.47], [-9.34, 6.72, 41.47], [-7.29, 2.7, 41.07], [-10.91, 1.37, 40.75], [-3.37, 3.5, 40.17], [-14.13, 6.2, 39.82], [-12.35, 4.6, 39.77], [-1.03, 0.97, 39.74], [-9.41, 2.95, 39.71], [-8.23, 6.36, 39.32], [-16.16, 5.06, 38.97], [-7.5, 1.56, 38.89], [-3.89, 6.7, 38.64], [-15.54, 2.81, 38.4], [-13.15, 3.2, 37.93], [-11.16, 0.07, 37.69], [-2.46, 5.15, 37.49], [-14.81, 6.48, 37.41], [-6.11, 4.52, 37.21], [-4.11, 1.39, 36.96], [-1.72, 1.77, 36.51], [-13.38, 4.94, 36.25], [-9.75, 3.0, 36.01], [-1.1, 6.56, 35.93], [-9.04, 5.27, 35.58], [-7.85, 1.64, 35.18], [-16.23, 3.6, 35.16], [-4.92, 7.04, 35.12], [-3.14, 5.43, 35.07], [-13.8, 1.07, 34.65], [-6.28, 3.19, 34.22], [-9.9, 1.92, 33.73], [-7.83, 4.91, 33.49], [-11.74, 5.64, 33.39], [-2.97, 2.27, 33.51], [-15.37, 6.67, 33.46], [-13.37, 2.62, 32.89], [-16.99, 1.32, 32.86], [-9.28, 3.55, 32.1], [-2.98, 6.16, 31.94], [-1.13, 4.64, 32.07], [-6.76, 0.9, 31.9], [-15.58, 2.87, 31.68], [-14.3, 6.27, 31.31], [-4.92, 4.95, 31.01], [-13.7, 1.47, 30.74], [-4.25, 2.72, 30.45], [-1.85, 3.12, 30.28], [-17.21, 0.15, 29.83], [-3.56, 6.35, 29.5], [-1.85, 4.87, 28.67]], "largest_force_eV_per_A": 0.025}, "notes_on_the_results": {"warnings": ["Ba₃As₁₄'s bare levels, and so the dipole, are those of its partly filled plane, and may be far from a real surface's. So may the line-up, where the crystals hardly bond."]}, "run_times": ["structure search with the learned potential PET-MAD and D3 (198 atoms): 466 s on 16 vCPUs (Intel Xeon).", "r²SCAN+rVV10 potentials and edges of a bulk crystal in our DFT code, 2 runs (4 to 34 atoms): 6 to 16 s each on 16 vCPUs (AMD EPYC).", "HSE06 band edges of a bulk crystal in our DFT code (4 atoms): 26 s on 16 vCPUs (Intel Xeon).", "HSE06 band edges of a bulk crystal in our DFT code (34 atoms): 66 s on 60 vCPUs (Intel Xeon).", "r²SCAN+rVV10 relaxation of a slab in our DFT code, 3 runs (96 to 198 atoms): 108 to 814 s each on 16 vCPUs (AMD EPYC, Intel Xeon).", "r²SCAN+rVV10 single point of a slab in our DFT code (198 atoms): 524 s on 60 vCPUs (Intel Xeon).", "r²SCAN+rVV10 single point of a slab in our DFT code, 2 runs (96 to 102 atoms): 166 to 209 s each on 16 vCPUs (AMD EPYC, Intel Xeon)."]}